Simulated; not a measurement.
{"film": "amorphous InGaZnO₄", "defect": "one added O", "series": "Added O atoms in amorphous InGaZnO₄, from site to site", "method": "Plane-wave PAW DFT in our DFT code, at the one k-point (¼, ¼, ¼) and at the film's own fixed lattice. r²SCAN found the structures, with the middle of a smooth cutoff at 330 eV in the searches and then at 540 eV. HSE06, DD-PBE0 and HISS are single points at those structures, at 510 eV. DD-PBE0 has 1/ε∞ = 0.276 of exact exchange, by the film's calculated ε∞, and HISS is a double range-separated hybrid. An even number of electrons was relaxed without spin, and then tested for a lower magnetic state in r²SCAN, but in the hybrids only at a peroxide's saddles with a narrow gap. \"HSE06, relaxed\" is no single point, but has each structure converged again in HSE06. At each charge DFT relaxed starting structures about the site. Where a first round of those gave a form of the wanted sort, with an even number of electrons, a learned potential proposed more. The lowest form of that sort was taken, which needn't be the lowest in the cell. Where hops were searched, it then settled, step by step, into any lower minimum that it reaches with its charge kept, either over less than 0.2 eV or, if that minimum is no hop away, by a way no higher than its lowest hop. The film wasn't annealed about it. At −2 the added O is an oxide ion like the rest, and is taken to be the one that is left over when all O are matched to the perfect film's sites by the least movement. At 0 two O are bonded, as a peroxide. The first starts lay within about 3.5 Å of the chosen O, and were followed wherever they relaxed to. The charge −1, which has one hole within 4.2 Å of the added O, was searched from their forms. A single hole counts as trapped if two atoms have at least 0.45 of its spin in r²SCAN, by Hirshfeld's moments. r²SCAN tends to spread a hole, and to distort the film too little about it. It may find none where a hybrid would, and the hybrids' single points may bind one too weakly. That, or a missed form, would make the correlation energy U too low. So a hole was also relaxed in HSE06 directly, with the metals pushed back from one O near the defect, and the spin set there. It began from r²SCAN's lowest minimum, or from the form with no hole, and r²SCAN's starts may include its result. In \"HSE06, relaxed\", levels and comparisons between sites take the lower of the two forms, unless that hole went over 4.2 Å away. Where it's over 0.1 eV the lower, those comparisons leave out the other methods' values that involve this charge, as a film's means always do. They leave out those values in every method where HSE06's hole didn't stay at the defect, and r²SCAN's lies over 0.2 eV above one that spread or went elsewhere. A hop moves the defect by over 1.5 Å, or changes which anions are bonded to each other. It keeps its charge all the way, and in r²SCAN has a barrier back of at least 0.15 eV. Ways on which the charge leaves for a band weren't aimed at, and don't count. An oxide ion often moves by pushing on the next, so any O within 3 Å of it may make that move. But where the spare's own place moves no more than 1.5 Å, it's called a rearrangement, and isn't ranked among the ion's hops. A peroxide's paths were searched without spin, so a lower one on which its two holes part would be missed. A hop's barrier is r²SCAN's highest saddle over the start, with no zero-point energy or correction for images. Where it has several, those within 0.1 eV of that one were tested too, and some lower ones, as where its prefactor is large. So was every saddle at which a peroxide's bond is over 1.6 Å long, or shared with a third O, as the hybrids raise those. Its rate adds the waiting time over any of them that lengthens the wait by a quarter or more in some method. An untested one may still be the slowest. A rate is along that one way, and counts no time in any minimum but the start. A hop's end may fall further. A single hop may be undone, so these aren't the activation energies of diffusion. Climbing-image nudged elastic bands (NEBs) ran towards the likeliest neighbouring minima. A saddle was sought at each hump, and any that converged was relaxed down both sides, until saddles, or NEBs with no hump, joined the two ends, or a few rounds had run. The lowest hops found are given, with each sort of end in turn. Rates are from harmonic transition-state theory with quantum modes and no thermal expansion, times Skodje and Truhlar's tunnelling factor for a parabolic barrier. A prefactor is one saddle's rate divided by exp(−barrier/kT), so it includes the zero-point energy, which the barrier leaves out. Every method's rate has r²SCAN's prefactor, in which any other mode within 15 cm⁻¹ of zero counts as 15. The modes are the whole cell's, at the lower cutoff. Structures and charges are r²SCAN's. A way that was still unjoined after a few rounds of NEBs was dropped, unless those put it under every joined hop, in which case more were run. In, Ga and Zn count as bonded to O, F or N within 2.65, 2.35 and 2.5 Å, and to Cl within 0.35 more. Two anions are bonded within 2.1 Å, or 2.3 with Cl. A metal's count of O leaves out an added O₂. Its bond to O is broken or made if it passes that length by 0.15 Å on both sides.", "film's_making": "The film is modelled by 8 cubic, periodic and stoichiometric cells of 168 atoms, with no surface and no hydrogen of their own. A learned potential cooled each from a melt, at 10 K/ps from 1,900 to 700 K, at no pressure. r²SCAN relaxed the cells to zero pressure, though a cube keeps a shear stress of about 1 GPa, and aged them: it put a vacancy (neutral, and +2) or a proton at each O, or a hydride beside each metal atom, relaxed, undid that and relaxed again, and kept any form that was over 0.04 eV lower with no O–O or metal–metal bond. A wider search can still find lower ones. A sputtered or ALD film isn't made so, and its structure may differ.", "known_errors": "At 14 sites of seven such defects in two compositions, r²SCAN's search was repeated with about twice the starts and paths. Two, of F and Cl in an O's place, found lower starts and hadn't ended. Of the others' 14 lowest barriers, eight stayed within 0.05 eV, and six fell, by 3 to 23%, so a lower hop is often missed. Converged again in cells four times as large, in r²SCAN at the lower cutoff, 13 barriers moved by 0.06 eV (root mean square; 4% of their mean), and one of them by about 20%. Another, which moves 26 atoms, didn't converge there. At the same structures, 94 r²SCAN barriers, none of them O₂'s, differed in VASP by 0.05 eV (root mean square; 4% of their mean), and the oxide ion's by 9%. Against the RPA at the same structures, 131 barriers of F, Cl, N₂ and the oxide ion differed by 8% in r²SCAN, 4% in HSE06, 5% in DD-PBE0 and 14% in HISS (root mean squares, over their mean of 1.3 eV). But 31 of a peroxide were on average 5% under the RPA's in r²SCAN, and 28% over it in HSE06, 33% in DD-PBE0 and 55% in HISS. These defects' prefactors weren't tested, and nor was the harmonic approximation.", "lab_check": "We know of no measured barrier or rate that is surely this defect's, so these values are unchecked.", "cell": {"atoms": "In24 Ga24 Zn24 O96", "side_Å": 12.75, "film's_density_g/cm³": 5.84}, "site": "cell 6, site 119, an O that was chosen at random, apart from its cell's others", "charges": [{"charge": "−2", "start": {"it_is": "an oxide ion", "its_anions": [{"atom": "O", "its_metals_(and_how_many_O_each_has)": "Ga at 1.85 Å (5 O), Ga at 1.90 Å (5 O), Zn at 2.02 Å (5 O), Zn at 2.37 Å (5 O)", "Bader_charge_e": -1.34}]}, "other_charges'_lowest_forms,_with_electrons_at_the_conduction_edge": {"0": {"away_Å": 5.9, "over_this_start,_with_that_move_but_no_barrier_eV": {"r²SCAN": 2.25, "HSE06": 2.54, "DD-PBE0": 3.35, "HISS": 3.35, "HSE06, relaxed": 2.58}}, "−1": {"away_Å": 0.2, "over_this_start,_with_that_move_but_no_barrier_eV": {"HSE06, relaxed": 1.56}}}, "search": "47 relaxations at neighbouring places, 59 NEBs and 66 saddles, some of which may be the same", "hops": [{"hop": "the spare oxide ion moves on", "the_spare's_place_moves,_whichever_O_takes_it,_by_Å": 2.92, "saddles_on_the_way": 3, "film's_change": {"furthest_move": "O by 2.92 Å", "move_over_0.5_Å": "7 O, 2 Ga, 3 Zn and 1 In", "bonds_broken": "2 Ga–O and 6 Zn–O", "bonds_made": "1 Ga–O and 4 Zn–O"}, "saddle": {"its_unstable_mode_moves_most": "O", "moving_O's_metals": "Ga at 1.84 Å (4 O), Zn at 2.03 Å (5 O)", "atoms_within_3.5_Å_of_the_moving_O_xyz": "O 0.00 0.00 0.00; Ga -0.57 -1.04 1.41; Zn -1.86 0.51 -0.63; Ga -0.07 2.29 1.11; O -2.35 -0.40 1.08; Ga 0.01 -1.50 -2.18; O 1.45 2.24 0.04; O -1.71 -0.97 -1.99; O 1.39 -0.38 -2.57; In 1.42 1.64 -2.02; O -1.81 2.31 0.48; O 0.59 -2.50 1.59; O 2.92 -1.08 0.41; O 0.30 1.66 2.73; O 1.14 -2.82 -1.45; In 3.22 1.09 0.67; O -0.84 -0.88 3.26; Zn 2.69 -1.56 -1.59", "imaginary_wavenumber_cm⁻¹": 141}, "end": {"it_is": "an oxide ion", "its_anions": [{"atom": "O", "its_metals_(and_how_many_O_each_has)": "Ga at 1.84 Å (4 O), Ga at 1.93 Å (5 O), Zn at 2.10 Å (5 O)", "Bader_charge_e": -1.33}]}, "end_over_the_start_eV": {"r²SCAN": 0.97, "HSE06": 0.87, "DD-PBE0": 0.86, "HISS": 0.76, "HSE06, relaxed": 0.86}, "barrier_eV": {"r²SCAN": 1.21, "HSE06": 1.18, "DD-PBE0": 1.2, "HISS": 1.2, "HSE06, relaxed": 1.18}, "barrier's_range_across_methods": {"eV": 0.03, "percent_of_their_mean": 3}, "zero-point_change_eV": -0.02, "rates": {"100 °C": {"prefactor_THz": 61.0, "log10_of_the_rate_per_second": {"r²SCAN": -2.6, "HSE06": -2.2, "DD-PBE0": -2.4, "HISS": -2.4, "HSE06, relaxed": -2.1}, "range_in_decades": 0.5}, "250 °C": {"prefactor_THz": 63.0, "log10_of_the_rate_per_second": {"r²SCAN": 2.1, "HSE06": 2.4, "DD-PBE0": 2.3, "HISS": 2.2, "HSE06, relaxed": 2.5}, "range_in_decades": 0.3}, "400 °C": {"prefactor_THz": 64.0, "log10_of_the_rate_per_second": {"r²SCAN": 4.7, "HSE06": 5.0, "DD-PBE0": 4.8, "HISS": 4.8, "HSE06, relaxed": 5.0}, "range_in_decades": 0.3}}, "notes": ["Much of the cell rearranges on the way, so its barrier and prefactor may depend strongly on the cell's size."]}, {"hop": "the spare oxide ion moves on", "the_spare's_place_moves,_whichever_O_takes_it,_by_Å": 4.75, "saddles_on_the_way": 2, "film's_change": {"furthest_move": "O by 2.30 Å", "move_over_0.5_Å": "7 O, 2 Ga and 3 Zn", "bonds_broken": "1 In–O, 1 Ga–O and 5 Zn–O", "bonds_made": "2 In–O, 1 Ga–O and 3 Zn–O"}, "saddle": {"its_unstable_mode_moves_most": "O", "moving_O's_metals": "Ga at 1.84 Å (5 O), Ga at 1.92 Å (4 O)", "atoms_within_3.5_Å_of_the_moving_O_xyz": "O 0.00 0.00 0.00; Ga 1.45 -0.92 0.67; Ga -1.91 -0.01 0.06; Zn -0.32 -2.24 -1.21; O -1.93 -0.90 -1.59; O -1.99 0.18 1.91; O 0.77 0.70 2.72; O 1.33 -2.59 -0.28; Ga -0.84 1.58 2.36; O 2.63 -0.65 -1.23; O 0.96 -2.02 2.28; O 0.27 -1.53 -2.88; O 3.03 -0.24 1.43; Ga -1.19 -0.18 -3.19; Zn 1.75 -0.22 -2.98; O 0.19 1.06 -3.30", "imaginary_wavenumber_cm⁻¹": 90}, "end": {"it_is": "an oxide ion", "its_anions": [{"atom": "O", "its_metals_(and_how_many_O_each_has)": "Ga at 1.84 Å (4 O), Zn at 1.97 Å (4 O), Zn at 2.05 Å (5 O), Ga at 2.06 Å (5 O)", "Bader_charge_e": -1.32}]}, "end_over_the_start_eV": {"r²SCAN": 1.06, "HSE06": 1.06, "DD-PBE0": 1.07, "HISS": 1.1}, "barrier_eV": {"r²SCAN": 1.39, "HSE06": 1.45, "DD-PBE0": 1.48, "HISS": 1.6, "HSE06, relaxed": 1.44}, "barrier's_range_across_methods": {"eV": 0.21, "percent_of_their_mean": 14}, "zero-point_change_eV": -0.04, "other_saddles_that_slow_it": [{"over_r²SCAN's_highest_eV": {"r²SCAN": -0.12, "HSE06": -0.08, "DD-PBE0": -0.07, "HISS": -0.05}, "imaginary_wavenumber_cm⁻¹": 120, "zero-point_change_eV": -0.05, "prefactor_THz": {"100 °C": 50.0, "250 °C": 43.0, "400 °C": 41.0}}], "rates": {"100 °C": {"prefactor_THz": 45.0, "log10_of_the_rate_per_second": {"r²SCAN": -5.2, "HSE06": -6.0, "DD-PBE0": -6.4, "HISS": -8.1, "HSE06, relaxed": -5.9}, "range_in_decades": 2.9}, "250 °C": {"prefactor_THz": 40.0, "log10_of_the_rate_per_second": {"r²SCAN": 0.1, "HSE06": -0.5, "DD-PBE0": -0.8, "HISS": -2.0, "HSE06, relaxed": -0.4}, "range_in_decades": 2.1}, "400 °C": {"prefactor_THz": 38.0, "log10_of_the_rate_per_second": {"r²SCAN": 3.1, "HSE06": 2.6, "DD-PBE0": 2.4, "HISS": 1.4, "HSE06, relaxed": 2.7}, "range_in_decades": 1.7}}, "notes": ["At the end, relaxing in HSE06 led to another structure, with a move of 0.9 Å, so that has no value.", "Its rates count the other saddle given too, while the barrier and the prefactor beside them are those of r²SCAN's highest alone. A height over it is from single points at both saddles, as the search left them, with spin tested only at a narrow gap. Relaxed HSE06 takes HSE06's."]}], "barriers_of_the_other_hops_that_were_found,_in_r²SCAN_at_the_lower_cutoff_eV": [1.42, 1.45, 1.86], "notes": ["While its hops were searched, it settled 0.56 eV under the first search's lowest form, in r²SCAN, and they start from there."]}, {"charge": "0", "start": {"it_is": "a peroxide ion", "bonds": ["O–O at 1.451 Å"], "its_anions": [{"atom": "O", "its_metals_(and_how_many_O_each_has)": "Ga at 1.85 Å (5 O), In at 2.28 Å (6 O), In at 2.29 Å (6 O)", "Bader_charge_e": -0.75}, {"atom": "O", "its_metals_(and_how_many_O_each_has)": "Zn at 1.96 Å (5 O), In at 2.22 Å (6 O)", "Bader_charge_e": -0.66}]}, "other_charges'_lowest_forms,_with_electrons_at_the_conduction_edge": {"−1": {"away_Å": 5.9, "over_this_start,_with_that_move_but_no_barrier_eV": {"HSE06, relaxed": -1.02}}, "−2": {"away_Å": 5.9, "over_this_start,_with_that_move_but_no_barrier_eV": {"r²SCAN": -2.25, "HSE06": -2.54, "DD-PBE0": -3.35, "HISS": -3.35, "HSE06, relaxed": -2.58}}}, "search": "36 relaxations at neighbouring places, 15 NEBs and 21 saddles, some of which may be the same", "hops": [{"hop": "the O–O bond passes to another pair of O", "saddles_on_the_way": 2, "film's_change": {"furthest_move": "O by 1.77 Å", "move_over_0.5_Å": "2 O", "bonds_broken": "2 In–O and 1 Zn–O", "bonds_made": "1 In–O and 1 Zn–O"}, "saddle": {"its_unstable_mode_moves_most": "O", "bonds": ["O–O at 1.930 Å", "O–O at 1.840 Å"], "its_anions": [{"atom": "O", "its_metals_(and_how_many_O_each_has)": "In at 2.09 Å (5 O), In at 2.13 Å (6 O), In at 2.14 Å (6 O)", "Bader_charge_e": -1.04}, {"atom": "O", "its_metals_(and_how_many_O_each_has)": "Ga at 1.88 Å (5 O), In at 2.19 Å (6 O), In at 2.25 Å (6 O), Zn at 2.28 Å (6 O)", "Bader_charge_e": -1.06}, {"atom": "O", "its_metals_(and_how_many_O_each_has)": "Zn at 2.33 Å (6 O), In at 2.36 Å (6 O), In at 2.57 Å (6 O)", "Bader_charge_e": -0.66}], "moving_O's_metals": "Zn at 2.33 Å (6 O), In at 2.36 Å (6 O), In at 2.57 Å (6 O)", "atoms_within_3.5_Å_of_the_moving_O_xyz": "O 0.00 0.00 0.00; O 0.41 -1.15 1.37; O -1.13 0.84 -1.32; Zn 2.23 0.03 0.66; In -0.83 2.19 0.32; Ga -1.33 -1.81 1.15; In 0.78 -2.02 -1.39; O -1.25 -2.18 -0.85; O 1.56 -0.34 -2.56; O 2.38 -1.88 -0.05; O -2.80 -0.67 0.98; O -1.15 1.55 2.44; In -2.85 -0.42 -1.22; In 0.13 1.38 -2.89; O 1.94 1.17 2.34; In 0.32 0.09 3.25; O 3.05 1.34 -0.45", "imaginary_wavenumber_cm⁻¹": 342}, "end": {"it_is": "a peroxide ion", "bonds": ["O–O at 1.488 Å"], "its_anions": [{"atom": "O", "its_metals_(and_how_many_O_each_has)": "In at 2.07 Å (5 O)", "Bader_charge_e": -0.68}, {"atom": "O", "its_metals_(and_how_many_O_each_has)": "In at 2.08 Å (5 O), In at 2.11 Å (6 O)", "Bader_charge_e": -0.73}]}, "end_over_the_start_eV": {"r²SCAN": 0.12, "HSE06": 0.13, "DD-PBE0": 0.13, "HISS": 0.17, "HSE06, relaxed": 0.12}, "barrier_eV": {"r²SCAN": 0.85, "HSE06": 1.26, "DD-PBE0": 1.33, "HISS": 1.64, "HSE06, relaxed": 1.26}, "barrier's_range_across_methods": {"eV": 0.79, "percent_of_their_mean": 63}, "zero-point_change_eV": -0.08, "rates": {"100 °C": {"prefactor_THz": 96.0, "log10_of_the_rate_per_second": {"r²SCAN": 2.5, "HSE06": -3.0, "DD-PBE0": -4.0, "HISS": -8.2, "HSE06, relaxed": -3.1}, "range_in_decades": 10.7}, "250 °C": {"prefactor_THz": 64.0, "log10_of_the_rate_per_second": {"r²SCAN": 5.6, "HSE06": 1.7, "DD-PBE0": 1.0, "HISS": -2.0, "HSE06, relaxed": 1.6}, "range_in_decades": 7.6}, "400 °C": {"prefactor_THz": 54.0, "log10_of_the_rate_per_second": {"r²SCAN": 7.4, "HSE06": 4.3, "DD-PBE0": 3.8, "HISS": 1.4, "HSE06, relaxed": 4.3}, "range_in_decades": 5.9}}}], "barriers_of_the_other_hops_that_were_found,_in_r²SCAN_at_the_lower_cutoff_eV": [1.06, 1.19, 1.43, 1.54, 1.71, 1.9], "notes": ["r²SCAN's search also met a minimum 0.10 eV under the start, with the defect 3.4 Å away and 9 of the atoms moved by over 0.5 Å.", "In r²SCAN, HSE06, DD-PBE0, HISS and relaxed HSE06, another charge's lowest form lies under the top of every hop that was found, so it may sooner change its charge in a film that has free electrons. Doing so in place may take more."]}], "note_on_the_runs": "A run of rough relaxations has up to four, with the time of all and the steps of the longest.", "run_times": ["rough r²SCAN relaxations of a search, in our DFT code, 22 runs (169 atoms): 385 to 3,853 s each on 4 vCPUs (AMD EPYC, AMD EPYC 9755, Intel Xeon).", "rough r²SCAN bands, with their saddles and descents, in our DFT code, 74 runs (169 atoms): 196 to 4,914 s each on 4 vCPUs (AMD EPYC, AMD EPYC 9755, Intel Xeon).", "r²SCAN saddle search and single point, in our DFT code, 3 runs (169 atoms): 213 to 1,266 s each on 8 vCPUs (AMD EPYC, Intel Xeon).", "single points in HSE06, DD-PBE0, HISS, with the search for lower states, in our DFT code, 6 runs (169 atoms): 38 to 48 s each on one H100.", "HSE06 saddle search and single point, in our DFT code, 3 runs (169 atoms): 30 to 36 s each on one H100.", "r²SCAN relaxation and single point, in our DFT code, 3 runs (169 atoms): 182 to 364 s each on 8 vCPUs (AMD EPYC, Intel Xeon).", "HSE06 relaxation and single point, in our DFT code, 3 runs (169 atoms): 21 to 35 s each on one H100.", "the whole cell's rough r²SCAN force constants, by finite differences, in our DFT code, 6 runs (169 atoms): 171 to 255 s each on one H100.", "single points in r²SCAN, HSE06, DD-PBE0, HISS, with the search for lower states, in our DFT code, 2 runs (169 atoms): 39 to 40 s each on one H100."]}